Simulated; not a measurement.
{"property": "nucleation of a metal on a surface: a small cluster, flat against heaped", "metal": "Cu", "atoms": 4, "substrate": "α-cristobalite SiO₂(101) with 4.9 Cl per nm²", "series": ["Cu clusters on α-cristobalite SiO₂(101) with 4.9 Cl per nm², by the number of atoms", "Clusters of 4 atoms on α-cristobalite SiO₂(101) with 4.9 Cl per nm², by the metal", "Clusters of 4 Cu atoms, by the substrate"], "slab": "The slab was cut from the bulk crystal, with two sheets of tetrahedra. Its lowest layers are held at the bulk's places, and their cut bonds are capped with H. Its top was annealed with the learned potential PET-MAD-S 1.6, and r²SCAN+rVV10 then chose among several forms. Its cell has 104 atoms.", "method": "Plane-wave PAW DFT, with a dipole correction, a 2×2 k-mesh and 0.03 eV of Gaussian smearing, from which the energies are extrapolated to none. r²SCAN+rVV10 (cutoff 570 eV) chose the structures. PBEsol (510 eV) and rev-vdW-DF2 (510 eV) relaxed those again wherever they give a value, with no wider search. All are on r²SCAN+rVV10's lattice. HSE06+D3(BJ) (510 eV) gives single points on r²SCAN+rVV10's structures. In the DFT code each final energy had a search for lower electronic states with collinear spins, which doesn't try every magnetic order. There is no spin–orbit, zero-point or thermal term, and no vibrations were calculated. The free atom is in each method's lowest state, which needn't be the real atom's.", "search": "The learned potentials PET-MAD-S v1.6.0 and PET-OMat-S v1.0.0 (with D3) and a third one relaxed 450 random, grown and altered starts, and any that split or came within 4.3 Å of its periodic image was dropped. r²SCAN+rVV10 at 450 eV on a 1×1 k-mesh shifted off Γ began to relax 20 of their low structures, and went on with 9, of which 5 had the full settings. A potential also chose some of the relaxations' steps, but every structure here ends on DFT's own forces (at most 0.06 eV/Å, or 0.08 in the other relaxed methods).", "definitions": "A cluster is heaped if an atom sits on top of others, or stands over 1.2 Å above one and clearly further from the slab, so an upright one counts. Any other is called flat, and can be tilted, puckered or even three-dimensional. Either may be a saddle. One under which a bond of the slab has parted counts apart, as reacted. Reactions, alloying and defects weren't searched for. But for their difference, the energies are of the lower of flat and heaped, and a positive binding is a gain.", "known_errors": "This method missed our own marks against measurements. In r²SCAN+rVV10, dimers' binding on metals had a median error of 47% (0.09 eV; always guessing the measured median gives 34%), too strong in 6 of 14, with the right sign in 10 of 11 changes over 0.1 eV. Lone atoms' binding, nearly all on metals, had a median error of 26% (0.53 eV; always guessing the measured median gives 15%), too strong in 21 of 26, with the right sign in 48 of 62 changes over 0.1 eV. Whether the flat cluster of six is the lower gave the observed wetting in 50 of 59 pairs, and wrongly said 'wets' in 9 and 'does not wet' in 0, while guessing that metals alone are wetted gets 50. No nitride, silica or passivated face was among these. A search of twice the effort from another seed, on 25 random pairs of this sort, ended over 0.1 eV lower for 8 of 129 structures and as much higher for 1 (by at most 1.2 eV, or 11% of that one's binding against free atoms). It found 6 forms that the first hadn't, and missed 3. With a denser mesh (and a metal one layer thicker) or a wider sheet, the binding per atom of 12 clusters of four against free atoms moved by at most 0.09 eV (2%). Heaped less flat moved by at most 0.11 eV (10% of its mean size), but for one case whose new search missed the lowest heap, by 2.0 eV.", "doubts": ["Some of these results are doubtful; see the notes after them."], "note": "Its flat form's atoms differ in height by 1.0 Å, so that form isn't a level layer.", "energies_eV": {"heaped less flat, for the whole cluster (positive if flat is lower)": {"r²SCAN+rVV10": 0.27, "PBEsol": 0.23, "rev-vdW-DF2": 0.12, "HSE06+D3(BJ)": 0.17}, "binding per atom, against lone adatoms": {"r²SCAN+rVV10": 1.75, "PBEsol": 1.89, "rev-vdW-DF2": 1.59, "HSE06+D3(BJ)": 1.37}, "binding of the last atom, against a lone adatom": {"r²SCAN+rVV10": 2.62, "rev-vdW-DF2": 2.43}, "energy per atom over the bulk metal": {"r²SCAN+rVV10": 2.09, "PBEsol": 2.02, "rev-vdW-DF2": 1.82}, "binding per atom, against free atoms": {"r²SCAN+rVV10": 2.05, "PBEsol": 2.05, "rev-vdW-DF2": 1.77, "HSE06+D3(BJ)": 1.65}, "binding against two clusters, of 2 and 2 atoms": {"r²SCAN+rVV10": 1.5, "PBEsol": 1.37, "rev-vdW-DF2": 1.31, "HSE06+D3(BJ)": 1.33}}, "agreement_on_the_sign": {"heaped less flat, for the whole cluster (positive if flat is lower)": "all 4 methods agree", "binding per atom, against lone adatoms": "all 4 methods agree"}, "reacted_over_the_lowest_intact_in_r²SCAN+rVV10_eV": -2.01, "structures_in_r²SCAN+rVV10": {"surface_cell_ang": [[12.86, 0.0], [-2.05, 12.69]], "flat": {"shape": "planar", "raised_atoms": 0, "distances_between_neighbours_ang": [2.24, 2.34, 2.35, 2.35, 2.36], "each_atom's_nearest_in_the_slab_ang": ["Cl 2.31", "Cl 2.53, O 2.86", "Cl 2.30", "Cl 3.36"], "heights_over_the_clean_slab's_highest_atom_but_H_ang": [0.87, 0.37, 0.58, 1.36], "largest_move_of_a_slab_atom_but_H_ang": 0.2, "bader_charge_e": 0.03, "atoms'_Hirshfeld_moments_muB": [0.0, 0.0, 0.0, 0.0], "moment_of_the_cell_muB": 0.0, "highest_filled_and_lowest_empty_level_on_the_mesh_from_the_vacuum_eV": [-4.07, -2.3], "binding_within_the_cluster_lifted_off_and_frozen_eV": 6.77, "binding_of_that_frozen_cluster_to_the_slab_eV": 1.41, "distance_to_its_periodic_image_ang": 9.0, "atoms_from_its_middle_ang": ["Cu -0.22 -1.09 0.07", "Cu -1.98 0.38 -0.42", "Cu 0.25 1.08 -0.22", "Cu 1.95 -0.37 0.57"], "nearest_slab_atoms_ang": ["Cl 0.96 2.99 -1.26", "Cl -0.72 -3.18 -0.79", "Cl -4.48 0.22 -0.75", "O -2.99 1.80 -2.69", "O 0.78 -1.48 -2.71", "Si -0.54 -2.37 -2.67", "Si -4.27 0.84 -2.68", "Si 0.97 2.23 -3.17", "O -1.85 -1.55 -3.11", "Cl 4.75 -0.30 -1.28"]}, "heaped": {"shape": "planar", "raised_atoms": 2, "distances_between_neighbours_ang": [2.22, 2.31, 2.33, 2.37, 2.38], "each_atom's_nearest_in_the_slab_ang": ["Cl 2.51", "Cl 2.23", "Cl 3.78", "Cl 3.38"], "heights_over_the_clean_slab's_highest_atom_but_H_ang": [0.47, 1.03, 2.89, 2.18], "largest_move_of_a_slab_atom_but_H_ang": 0.09, "bader_charge_e": 0.03, "atoms'_Hirshfeld_moments_muB": [0.0, 0.0, 0.0, 0.0], "moment_of_the_cell_muB": 0.0, "highest_filled_and_lowest_empty_level_on_the_mesh_from_the_vacuum_eV": [-4.29, -2.74], "binding_within_the_cluster_lifted_off_and_frozen_eV": 6.77, "binding_of_that_frozen_cluster_to_the_slab_eV": 1.14, "distance_to_its_periodic_image_ang": 10.9, "atoms_from_its_middle_ang": ["Cu 1.17 1.24 -1.17", "Cu 0.34 -0.91 -0.61", "Cu -1.14 -1.20 1.24", "Cu -0.37 0.86 0.54"], "nearest_slab_atoms_ang": ["Cl 0.86 -2.80 -1.66", "Cl 2.57 3.11 -2.08", "Si 1.14 -2.03 -3.54", "Cl -2.92 0.46 -1.65"]}, "reacted": {"shape": "three-dimensional", "distances_between_neighbours_ang": [2.29, 2.31, 2.33, 2.47, 2.57], "each_atom's_nearest_in_the_slab_ang": ["Si 2.18, Cl 2.19", "O 2.15", "Cl 2.20", "Cl 2.30"], "heights_over_the_clean_slab's_highest_atom_but_H_ang": [0.4, -0.32, 1.76, 0.5], "slab_bonds_parted": {"Cl–Si": 1}, "largest_move_of_a_slab_atom_but_H_ang": 2.61, "bader_charge_e": 0.81, "atoms'_Hirshfeld_moments_muB": [0.0, 0.0, 0.0, 0.0], "moment_of_the_cell_muB": 0.0, "highest_filled_and_lowest_empty_level_on_the_mesh_from_the_vacuum_eV": [-5.28, -2.79], "distance_to_its_periodic_image_ang": 9.2, "atoms_from_its_middle_ang": ["Cu 0.05 -2.07 -0.19", "Cu -0.82 0.23 -0.90", "Cu 0.11 -0.01 1.18", "Cu 0.65 1.85 -0.08"], "nearest_slab_atoms_ang": ["O -0.82 -0.59 -2.89", "Si 0.43 -1.62 -2.29", "Cl -0.05 -2.04 2.00", "Cl 1.85 3.60 -0.96", "Cl -3.42 0.86 -0.65", "O -2.00 2.65 -2.46", "O 1.78 -0.69 -2.46", "Si -3.28 1.67 -2.51", "Si 1.94 3.01 -2.96"]}}, "states_in_HSE06+D3(BJ)": {"flat": {"moment_of_the_cell_muB": 0.0, "highest_filled_and_lowest_empty_level_on_the_mesh_from_the_vacuum_eV": [-4.13, -1.96]}, "heaped": {"moment_of_the_cell_muB": 0.0, "highest_filled_and_lowest_empty_level_on_the_mesh_from_the_vacuum_eV": [-4.37, -2.35]}, "clean slab": {"band_edges_from_the_vacuum_on_a_2x2_mesh_through_Gamma_eV": [-9.26, -1.52]}, "D3's_part_of_heaped_less_flat_which_can_jump_with_coordination_eV": 0.24}, "lone_adatom": {"binding_against_the_free_atom_eV": {"r²SCAN+rVV10": 0.3, "PBEsol": 0.16, "rev-vdW-DF2": 0.19, "HSE06+D3(BJ)": 0.28}, "in_r²SCAN+rVV10": {"each_atom's_nearest_in_the_slab_ang": ["O 3.03, O 3.14, Cl 3.32, Cl 3.34, O 3.35, Cl 3.40"], "heights_over_the_clean_slab's_highest_atom_but_H_ang": [0.16], "largest_move_of_a_slab_atom_but_H_ang": 0.03, "bader_charge_e": 0.07, "atoms'_Hirshfeld_moments_muB": [0.8], "moment_of_the_cell_muB": 1.0, "highest_filled_and_lowest_empty_level_on_the_mesh_from_the_vacuum_eV": [-4.65, -3.28]}}, "free_atom's_unpaired_electrons": {"r²SCAN+rVV10": 1.0, "PBEsol": 1.0, "rev-vdW-DF2": 1.0, "HSE06+D3(BJ)": 1.0}, "bulk_metal_cohesive_energy_eV": {"r²SCAN+rVV10": 4.14, "PBEsol": 4.08, "rev-vdW-DF2": 3.6}, "clean_slab_in_r²SCAN+rVV10": {"band_edges_from_the_vacuum_on_a_2x2_mesh_through_Gamma_eV": [-8.56, -1.8]}, "other_runs": "Those of the lone adatom, the clean slab and the other references are in this pair's record of two atoms, and each smaller cluster's in its own.", "notes_on_the_results": {"doubts": ["With 4 Cu a reacted structure lies lower in r²SCAN+rVV10, so the intact ones that the energies use are only metastable."]}, "run_times": ["relaxations with a learned potential, and not DFT, 5 runs (108 atoms): 1 to 26 s each on one shared H100.", "search for a cluster's structures on the learned potential PET-MAD-S v1.6.0 (108 atoms): 739 s on 8 vCPUs (AMD EPYC).", "search for a cluster's structures on the learned potential PET-OMat-S v1.0.0 (108 atoms): 381 s on 8 vCPUs (Intel Xeon).", "r²SCAN+rVV10 points of a first look at a cluster, in the DFT code, 12 runs (108 atoms): 123 to 341 s each on 8 vCPUs (AMD EPYC, AMD EPYC 9755, Intel Xeon).", "r²SCAN+rVV10 points of a first look at a cluster (first steps chosen on PET-MAD-S v1.6.0, corrected to them), in the DFT code, 3 runs (108 atoms): 140 to 460 s each on 8 vCPUs (AMD EPYC, Intel Xeon).", "r²SCAN+rVV10 points of a first look at a cluster (first steps chosen on PET-OMat-S v1.0.0, corrected to them), in the DFT code, 5 runs (108 atoms): 199 to 351 s each on 8 vCPUs (AMD EPYC, AMD EPYC 9755, Intel Xeon).", "r²SCAN+rVV10 points that relax a cluster, in the DFT code, 5 runs (108 atoms): 99 to 503 s each on 8 vCPUs (AMD EPYC 9755, Intel Xeon).", "r²SCAN+rVV10 points that relax a cluster (first steps chosen on PET-MAD-S v1.6.0, corrected to them), in the DFT code, 2 runs (108 atoms): 204 to 207 s each on 8 vCPUs (Intel Xeon).", "r²SCAN+rVV10 points that relax a cluster (first steps chosen on PET-OMat-S v1.0.0, corrected to them), in the DFT code, 2 runs (108 atoms): 111 to 1,659 s each on 8 vCPUs (AMD EPYC, Intel Xeon).", "r²SCAN+rVV10 points that relax a cluster, with the search for lower states (first steps chosen on PET-MAD-S v1.6.0, corrected to them), in the DFT code (108 atoms): 327 s on 16 vCPUs (AMD EPYC).", "r²SCAN+rVV10 points that relax a cluster, with the search for lower states, in the DFT code, 3 runs (108 atoms): 504 to 849 s each on 16 vCPUs (AMD EPYC 9755, Intel Xeon).", "r²SCAN+rVV10 points that relax a cluster, with the search for lower states (first steps chosen on PET-OMat-S v1.0.0, corrected to them), in the DFT code (108 atoms): 544 s on 16 vCPUs (AMD EPYC 9755).", "PBEsol points that relax a cluster, with the search for lower states (first steps chosen on PET-MAD-S v1.6.0, corrected to them), in the DFT code (108 atoms): 432 s on 16 vCPUs (Intel Xeon).", "rev-vdW-DF2 points that relax a cluster, with the search for lower states (first steps chosen on PET-MAD-S v1.6.0, corrected to them), in the DFT code (108 atoms): 309 s on 16 vCPUs (AMD EPYC 9755).", "HSE06+D3(BJ) single point of a cluster on its slab, with the search for lower states, in the DFT code, 2 runs (108 atoms): 2,238 to 2,521 s each on 32 vCPUs (AMD EPYC 9755).", "r²SCAN+rVV10 single points of a cluster lifted off its slab, with the search for lower states, in the DFT code, 2 runs (4 atoms): 141 to 142 s each on 8 vCPUs (AMD EPYC 9755).", "PBEsol points that relax a cluster, with the search for lower states, in the DFT code (108 atoms): 107 s on 16 vCPUs (AMD EPYC).", "rev-vdW-DF2 points that relax a cluster, with the search for lower states, in the DFT code (108 atoms): 339 s on 16 vCPUs (Intel Xeon 6975P-C)."]}